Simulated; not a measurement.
{"formula": "Y11Mg9Pd4", "space_group": "Cmmm", "property": "Bader charges", "method": {"name": "r²SCAN, with Bader's analysis of an all-electron density by linearised augmented plane waves (LAPW), on the structure that was relaxed by PAW", "program": "The DFT code, after a first analysis in the DFT code", "known_error": "LAPW is used since a first analysis by PAW showed a very flat density between the atoms. There a small change of the density can create, remove or multiply the electrons outside the atoms, and the DFT code warns that even a small error or strain can change an atom's charge by over 1 e. We give no figure for LAPW's own error, and these values are for one functional, one volume and one k-mesh, and for its default basis. A larger basis can still change or remove a faint maximum."}, "notes": ["Sites are numbered by element in the order of the structure's list, and are given only where an element's atoms differ by 0.05 e or more.", "A Bader charge is not an oxidation state: in a salt it's usually smaller, and in an alloy it also counts how the atoms share the space.", "Our own script averages the atoms' charges, and gives any maximum of the density on a bond between two like atoms of a non-metal or metalloid to those atoms.", "Electrons between the atoms, as in an electride, count as an atom's unless the density has a maximum there."], "caution": "The crystal's structure or ground state is in some doubt; see the notes after the results.", "values": {"mean_charges_e": {"Y": 1.22, "Mg": -0.26, "Pd": -2.76}, "charges_of_unlike_sites_e": {"Y1": 0.81, "Y2": 1.51, "Y3": 0.93, "Y4": 1.51, "Y5": 1.16, "Mg1": 0.85, "Mg2": -0.42, "Mg3": -0.38}, "mean_basin_volumes_Å3": {"Y": 21.2, "Mg": 25.1, "Pd": 38.1}}, "structure": {"cell": {"a": 14.793, "b": 22.47, "c": 3.675}, "sites": [["Y", "2a", 0, 0, 0], ["Y", "4g", 0.3083, 0, 0], ["Y", "4i", 0, 0.1573, 0], ["Y", "4i", 0, 0.3715, 0], ["Y", "8p", 0.246, 0.1692, 0], ["Mg", "2c", 0.5, 0, 0.5], ["Mg", "8q", 0.1057, 0.2606, 0.5], ["Mg", "8q", 0.1459, 0.0711, 0.5], ["Pd", "8q", 0.1491, 0.4, 0.5]], "relaxed_in": "r²SCAN", "starting_structure": "a guess, made by putting other elements into another crystal's structure, and relaxing or resizing it with learned potentials"}, "ground_state": {"method": "r²SCAN", "program": "dft", "energy_above_hull_meV_per_atom": 0, "magnetic_order": "ferromagnetic", "kind_of_order_is_decided_in_this_method": false}, "notes_on_the_results": {"notes": ["LAPW finds no maxima of the density that belong to no atom, but a small change of the density could create some.", "A run by PAW on the same build, with a cutoff of 700 eV, has no electrons outside the atoms, and the same charges within 0.02 e.", "The LAPW run was spin-polarised, and its cell of 24 atoms ended with an absolute magnetisation of 1.36 μB, for the first analysis's 1.34. Its warning lost_moment compares with the moments that it began with.", "The remaining notes are on the crystal's structure and ground state.", "The magnetic order is undecided, since the lowest states are too close to rank with confidence. DFT often gives a metal weak moments that the real one lacks, so this one's may not be real."]}, "run_times": {"this_property": ["r²SCAN single point with Bader charges, 2 runs (24 atoms, 176 k-points, spin-polarised): 69 s to 4.0 min each on 16 vCPUs.", "r²SCAN all-electron LAPW single point with Bader charges (24 atoms, 176 k-points, spin-polarised): 12 min on 16 vCPUs (Intel Xeon).", "r²SCAN single point with Bader charges (24 atoms, 176 k-points, spin-polarised, 700 eV cutoff): 5.9 min on 4 vCPUs (Intel Xeon).", "Together these used 5.0 vCPU-hours."]}}